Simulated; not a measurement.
{"series": "added HX (7.0 per nm², or 3/2 for each (1×1) cell of the unreconstructed face), on bare rutile SnO₂(110)", "what_changes": "the halogen X", "about": "These values are gathered from the members' own records, and the series may have further members that aren't given here. A pair of members is compared in the methods that have both. The methods disagree on it if two put it in opposite orders, each by more than any stated margin, and it's otherwise too close to tell if one is within that margin. Signs are counted likewise. A percentage is null where the mean size is within the margin. Agreement between methods doesn't show that they're right.", "quantities": [{"quantity": "the mean energy of HX(g) → HX(surface, split or whole), in eV", "methods_and_checks": ["r²SCAN+rVV10, on the lowest structures that a search on learned potentials and DFT's relaxations found. A mean or a change counts from the starting surface. RPBE, rev-vdW-DF2 and HSE06 are single points on the r²SCAN+rVV10 structures and lattice, and of those only rev-vdW-DF2 has dispersion. The cell keeps the untreated lattice, so a modified layer can be strained. Energies have no zero-point, thermal or spin–orbit terms, and none is a barrier. These values haven't been checked against measurements."], "members": [{"member": "F", "note": "The added atoms lie on the surface, and break none of its back bonds. Still whole: 3 of the 9 HF.", "r²SCAN+rVV10": -1.65, "RPBE": -0.98, "rev-vdW-DF2": -1.39, "HSE06": -1.38}, {"member": "Cl", "note": "Back bonds broken in the cell: 2. Added atoms that lie beneath a neighbour, other than H on N, O or a halogen: 0. Still whole: 2 of the 9 HCl. New bonds among the surface's own atoms: 1 Sn–O. Formed, and still on the surface: 1 H₂O (1 bonded to an atom of the surface).", "r²SCAN+rVV10": -1.6, "RPBE": -0.81, "rev-vdW-DF2": -1.36, "HSE06": -1.3}, {"member": "Br", "note": "Back bonds broken in the cell: 6. Added atoms that lie beneath a neighbour, other than H on N, O or a halogen: 0. Still whole: 0 of the 9 HBr. New bonds among the surface's own atoms: 3 Sn–O. Formed, and still on the surface: 3 H₂O (3 bonded to an atom of the surface). Its own record lists a doubt.", "r²SCAN+rVV10": -1.64, "RPBE": -0.75, "rev-vdW-DF2": -1.4, "HSE06": -1.29}], "agreement": {"margin": 0.03, "all methods": {"on_each_member's_sign": {"agree": 3, "disagree": 0}, "on_each_pair's_order": {"agree": 0, "disagree": 1, "too_close_to_tell": 2}}, "RPBE against r²SCAN+rVV10": {"on_each_member's_sign": {"agree": 3, "disagree": 0}, "on_each_pair's_order": {"agree": 1, "disagree": 1, "too_close_to_tell": 1}, "mean_difference": 0.783, "mean_absolute_difference_as_percent_of_the_mean_size": 48.1, "mean_absolute_difference_in_changes_between_members_as_percent_of_their_mean_size": 440.0}, "rev-vdW-DF2 against r²SCAN+rVV10": {"on_each_member's_sign": {"agree": 3, "disagree": 0}, "on_each_pair's_order": {"agree": 1, "disagree": 0, "too_close_to_tell": 2}, "mean_difference": 0.247, "mean_absolute_difference_as_percent_of_the_mean_size": 15.1, "mean_absolute_difference_in_changes_between_members_as_percent_of_their_mean_size": 40.0}, "HSE06 against r²SCAN+rVV10": {"on_each_member's_sign": {"agree": 3, "disagree": 0}, "on_each_pair's_order": {"agree": 1, "disagree": 0, "too_close_to_tell": 2}, "mean_difference": 0.307, "mean_absolute_difference_as_percent_of_the_mean_size": 18.8, "mean_absolute_difference_in_changes_between_members_as_percent_of_their_mean_size": 160.0}}}, {"quantity": "the rise of the vacuum level over the slab's inside, in eV", "methods_and_checks": [{"for": ["F"], "about": "r²SCAN+rVV10, on the lowest structures that a search on learned potentials and DFT's relaxations found. A mean or a change counts from the starting surface. RPBE, rev-vdW-DF2 and HSE06 are single points on the r²SCAN+rVV10 structures and lattice, and of those only rev-vdW-DF2 has dispersion. The cell keeps the untreated lattice, so a modified layer can be strained. Energies have no zero-point, thermal or spin–orbit terms, and none is a barrier. These values haven't been checked against measurements."}, {"for": ["Cl", "Br"], "about": "r²SCAN+rVV10, on the lowest structures that a search on learned potentials and DFT's relaxations found. A mean or a change counts from the starting surface. RPBE, rev-vdW-DF2 and HSE06 are single points on the r²SCAN+rVV10 structures and lattice, and of those only rev-vdW-DF2 has dispersion. The cell keeps the untreated lattice, so a modified layer can be strained. Energies have no zero-point, thermal or spin–orbit terms, and none is a barrier. These values haven't been checked against measurements. A rebuilt layer's shift of levels depends on the structure that its search ended in, which all the methods share. In 76 such layers a second search moved it by a mean 22% (0.24 eV) in r²SCAN+rVV10, and by up to 2 eV, with a change of sign. It moved 78 plain overlayers' shifts by a mean 4%, and seven of those by 0.05 to 0.5 eV."}], "members": [{"member": "F", "r²SCAN+rVV10": 0.45, "RPBE": 0.55, "rev-vdW-DF2": 0.49, "HSE06": 0.48}, {"member": "Cl", "r²SCAN+rVV10": 0.36, "RPBE": 0.47, "rev-vdW-DF2": 0.33, "HSE06": 0.36}, {"member": "Br", "note": "Its own record lists a doubt.", "r²SCAN+rVV10": 1.19, "RPBE": 1.01, "rev-vdW-DF2": 0.74, "HSE06": 1.28}], "agreement": {"margin": 0.03, "all methods": {"on_each_member's_sign": {"agree": 3, "disagree": 0}, "on_each_pair's_order": {"agree": 3, "disagree": 0}}, "RPBE against r²SCAN+rVV10": {"on_each_member's_sign": {"agree": 3, "disagree": 0}, "on_each_pair's_order": {"agree": 3, "disagree": 0}, "mean_difference": 0.01, "mean_absolute_difference_as_percent_of_the_mean_size": 19.5, "mean_absolute_difference_in_changes_between_members_as_percent_of_their_mean_size": 34.9}, "rev-vdW-DF2 against r²SCAN+rVV10": {"on_each_member's_sign": {"agree": 3, "disagree": 0}, "on_each_pair's_order": {"agree": 3, "disagree": 0}, "mean_difference": -0.147, "mean_absolute_difference_as_percent_of_the_mean_size": 26.0, "mean_absolute_difference_in_changes_between_members_as_percent_of_their_mean_size": 59.0}, "HSE06 against r²SCAN+rVV10": {"on_each_member's_sign": {"agree": 3, "disagree": 0}, "on_each_pair's_order": {"agree": 3, "disagree": 0}, "mean_difference": 0.04, "mean_absolute_difference_as_percent_of_the_mean_size": 6.0, "mean_absolute_difference_in_changes_between_members_as_percent_of_their_mean_size": 10.8}}}, {"quantity": "the energy to take off SnX₄(g), in eV", "methods_and_checks": ["r²SCAN+rVV10. Each value is one local removal from the lowest structure that a search found, with ligands from within 5 Å. What stays behind was only relaxed, so a value is an upper bound, and can jump by several eV between members with the atom that was within reach and how well its hole heals. All the methods share those structures, so their agreement doesn't make such a jump a trend in etching. None has been checked against a measurement. RPBE, rev-vdW-DF2 and HSE06 are single points on the r²SCAN+rVV10 structures and lattice, and of those only rev-vdW-DF2 has dispersion. The cell keeps the untreated lattice, so a modified layer can be strained. Energies have no zero-point, thermal or spin–orbit terms, and none is a barrier."], "members": [{"member": "F", "note": "Bonds cut: 6 Sn–O, 2 F–H and 2 Sn–F. It had none of its 4 ligands, and took 4 from other atoms.", "r²SCAN+rVV10": 5.16, "RPBE": 2.38, "rev-vdW-DF2": 4.18, "HSE06": 4.1}, {"member": "Cl", "note": "Bonds cut: 6 Sn–O, 1 Cl–H and 2 Sn–Cl. It had none of its 4 ligands, and took 4 from other atoms.", "r²SCAN+rVV10": 4.14, "RPBE": 0.51, "rev-vdW-DF2": 3.12, "HSE06": 2.61}, {"member": "Br", "note": "Bonds cut: 5 Sn–O and 3 Sn–Br. It had 1 of its 4 ligands, but by the net change it left 1 of those behind, and took 4 from other atoms. Its own record lists a doubt.", "r²SCAN+rVV10": 3.44, "RPBE": -0.68, "rev-vdW-DF2": 2.42, "HSE06": 1.53}], "agreement": {"margin": 0.03, "all methods": {"on_each_member's_sign": {"agree": 2, "disagree": 1}, "on_each_pair's_order": {"agree": 3, "disagree": 0}}, "RPBE against r²SCAN+rVV10": {"on_each_member's_sign": {"agree": 2, "disagree": 1}, "on_each_pair's_order": {"agree": 3, "disagree": 0}, "mean_difference": -3.51, "mean_absolute_difference_as_percent_of_the_mean_size": 82.7, "mean_absolute_difference_in_changes_between_members_as_percent_of_their_mean_size": 77.9}, "rev-vdW-DF2 against r²SCAN+rVV10": {"on_each_member's_sign": {"agree": 3, "disagree": 0}, "on_each_pair's_order": {"agree": 3, "disagree": 0}, "mean_difference": -1.01, "mean_absolute_difference_as_percent_of_the_mean_size": 23.7, "mean_absolute_difference_in_changes_between_members_as_percent_of_their_mean_size": 2.3}, "HSE06 against r²SCAN+rVV10": {"on_each_member's_sign": {"agree": 3, "disagree": 0}, "on_each_pair's_order": {"agree": 3, "disagree": 0}, "mean_difference": -1.5, "mean_absolute_difference_as_percent_of_the_mean_size": 35.3, "mean_absolute_difference_in_changes_between_members_as_percent_of_their_mean_size": 49.4}}}, {"quantity": "the energy to take off H₂O(g), in eV", "methods_and_checks": ["r²SCAN+rVV10. Each value is one local removal from the lowest structure that a search found, with ligands from within 5 Å. What stays behind was only relaxed, so a value is an upper bound, and can jump by several eV between members with the atom that was within reach and how well its hole heals. All the methods share those structures, so their agreement doesn't make such a jump a trend in etching. None has been checked against a measurement. RPBE, rev-vdW-DF2 and HSE06 are single points on the r²SCAN+rVV10 structures and lattice, and of those only rev-vdW-DF2 has dispersion. The cell keeps the untreated lattice, so a modified layer can be strained. Energies have no zero-point, thermal or spin–orbit terms, and none is a barrier."], "members": [{"member": "F", "note": "Bonds cut: 2 Sn–O and 1 F–H. It had 1 of its 2 ligands, and took 1 from other atoms.", "r²SCAN+rVV10": 0.95, "RPBE": 0.39, "rev-vdW-DF2": 0.86, "HSE06": 0.75}, {"member": "Cl", "note": "Bonds cut: 2 Sn–O and 1 Cl–H. It had 1 of its 2 ligands, and took 1 from other atoms.", "r²SCAN+rVV10": 0.73, "RPBE": 0.48, "rev-vdW-DF2": 0.64, "HSE06": 0.6}, {"member": "Br", "note": "Bonds cut: 1 Sn–O. It had 2 of its 2 ligands already. Its own record lists a doubt.", "r²SCAN+rVV10": 0.63, "RPBE": 0.23, "rev-vdW-DF2": 0.55, "HSE06": 0.38}], "agreement": {"margin": 0.03, "all methods": {"on_each_member's_sign": {"agree": 3, "disagree": 0}, "on_each_pair's_order": {"agree": 2, "disagree": 1}}, "RPBE against r²SCAN+rVV10": {"on_each_member's_sign": {"agree": 3, "disagree": 0}, "on_each_pair's_order": {"agree": 2, "disagree": 1}, "mean_difference": -0.403, "mean_absolute_difference_as_percent_of_the_mean_size": 52.4, "mean_absolute_difference_in_changes_between_members_as_percent_of_their_mean_size": 96.9}, "rev-vdW-DF2 against r²SCAN+rVV10": {"on_each_member's_sign": {"agree": 3, "disagree": 0}, "on_each_pair's_order": {"agree": 3, "disagree": 0}, "mean_difference": -0.0867, "mean_absolute_difference_as_percent_of_the_mean_size": 11.3, "mean_absolute_difference_in_changes_between_members_as_percent_of_their_mean_size": 3.1}, "HSE06 against r²SCAN+rVV10": {"on_each_member's_sign": {"agree": 3, "disagree": 0}, "on_each_pair's_order": {"agree": 3, "disagree": 0}, "mean_difference": -0.193, "mean_absolute_difference_as_percent_of_the_mean_size": 25.1, "mean_absolute_difference_in_changes_between_members_as_percent_of_their_mean_size": 37.5}}}]}